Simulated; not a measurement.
{"material": "Fm-3m CeO₂(111) on R3m MoS₂(0001)", "family": "junctions of semiconductors and insulators", "design": {"substrate": "MoS2 R3m", "film": "CeO2", "fit": 1}, "method": "One abrupt interface between two stoichiometric slabs in vacuum, at 0 K, with the film strained to the substrate. Indices are on the axes of each space group's standard setting. Each crystal was relaxed beforehand in r²SCAN+rVV10 in VASP. The learned potential PET-MAD ranked its faces and endings, and with D3 chose the arrangement, and but for magnetic metals and some other magnets set the film's thinning and inner displacements and each slab's far face, which DFT holds as they are. r²SCAN+rVV10 in our DFT code (PAW, 480 eV, dipole correction) relaxed up to 6 Å on each side of the interface, and the same atoms of each slab alone, for up to three pairs of endings. The values are those of the pair with the highest work of separation less the cost of its two cuts, which is the potential's less what the bare slabs gain in DFT. Band edges are those of the unstrained bulk crystals in HSE06, plus any spin–orbit shift from r²SCAN in VASP, lined up by the atoms' potentials in each slab's middle, and followed to the interface along any field there.", "check_against_measurements": {"summary": "The valence offsets were compared with published measurements on 103 pairs, whatever face was measured, and the conduction offsets on 40, many of them derived from measured gaps. They were 0.91 and 0.93 eV off (root mean square). Half of the valence offsets were within 0.38 eV, but 19 missed by over 1 eV, and the worst by 3.9 eV. Sorted afterwards, those with a face that is said to be made neutral by a partly filled plane, or with a warning of a field, did no better than predicting no change, and those with a gap of over 6 eV were about 1.2 eV off. The work and the dipole are unchecked. About a fifth of the library was added after this comparison: most of its magnets, ordered alloys and semimetals, every crystal of over 24 atoms, and those with Pr, Nd or a noble gas.", "properties": {"valence offset": {"bar": "missed, with a mean error in a change of 0.92 eV, against a bar of 0.35 and 1.76 for predicting no change", "least_change_taken_as_resolved": "0.95 eV"}, "conduction offset": {"bar": "missed, with a mean error in a change of 0.70 eV, against a bar of 0.35 and 1.42 for predicting no change", "least_change_taken_as_resolved": "0.95 eV"}}}, "known_limit": "Our DFT code often warns that a k-mesh, which is shifted off Γ, lacks the crystal's symmetry. For 107 bulk crystals with that warning, the HSE06 gaps were within 0.1 eV of VASP's. Its effect on the slabs is untested.", "warnings": ["Nothing tests how far the two crystals would react in time, or whether this interface could be grown. Other faces, endings or oxygen contents can give very different values."], "substrate": {"formula": "MoS2", "space_group": "R3m", "lattice_lengths_A": [3.178, 3.178, 18.608], "face": "(0001)", "cells_in_the_ending": 1, "outer_planes_before_relaxing": "S, Mo at 1.6 Å", "on_the_relaxed_bare_face": "each element's outermost atom lies at a depth of 0.0 Å for S and 1.6 Å for Mo", "hse06_gap_eV": 1.41, "r2scan_rvv10_gap_without_spin_orbit_coupling_eV": 1.02, "spin_orbit_coupling_included": true, "bare_ionisation_energy_eV": 5.74, "bare_electron_affinity_eV": 4.32}, "film": {"formula": "CeO2", "space_group": "Fm-3m", "lattice_lengths_A": [5.422, 5.422, 5.422], "face": "(111)", "cells_in_the_ending": 1, "outer_planes_before_relaxing": "O, Ce at 0.8 Å, O at 1.6 Å", "on_the_relaxed_bare_face": "each element's outermost atom lies at a depth of 0.0 Å for O and 0.9 Å for Ce", "note": "The lattice lengths are the unstrained crystal's, and the bare levels the strained film's.", "hse06_gap_eV": 3.48, "r2scan_rvv10_gap_without_spin_orbit_coupling_eV": 2.23, "spin_orbit_coupling_included": true, "bare_ionisation_energy_eV": 7.48, "bare_electron_affinity_eV": 4.0}, "fit": "3 cells of CeO₂(111) on 4 of MoS₂(0001), with [11-2] along [1-210], in 35.0 Å² and 102 atoms; the film is strained by −4.3% and −4.3% in the plane and +5.6% along its normal", "values": {"valence_offset_eV": -1.79, "conduction_offset_eV": 0.28, "work_of_separation_J_per_m2": 0.35, "shortest_distance_across_A": 2.98, "interface_dipole_eV": -0.05, "alignment": "straddling (type I), with the lower conduction edge in MoS₂ and the higher valence edge in MoS₂"}, "standard_errors": {}, "definitions": {"valence_offset_eV": "The film's valence edge less the substrate's.", "conduction_offset_eV": "The film's conduction edge less the substrate's.", "work_of_separation_J_per_m2": "The energy to part the interface into two relaxed slabs, with the film still strained.", "shortest_distance_across_A": "The shortest distance between an atom of the substrate and one of the film.", "interface_dipole_eV": "How far joining raises the film's levels against the substrate's, from where a common vacuum level puts them."}, "search": ["the learned potential PET-MAD, with D3's dispersion, relaxed 32 placings, and has a work of separation of 0.55 J/m² for this one", "MoS₂ ends, before relaxing and in one cell of its face, in S, Mo at 1.6 Å", "CeO₂ ends, before relaxing and in one cell of its face, in O, Ce at 0.8 Å, O at 1.6 Å"], "other_endings": [], "bonding": "shortest distance across 2.98 Å (O–S, the film's atom first); contacts within 1.17 times their covalent radii and 0.7 Å of both atoms' shortest: none", "structure": {"cell_A": [[6.355, 0.0, 0.0], [-3.178, 5.504, 0.0], [0.0, 0.0, 56.0]], "symbols": "S Mo S S Mo S S Mo S S Mo S S Mo S S Mo S S Mo S S Mo S S Mo S S Mo S S Mo S S Mo S S Mo S S Mo S S Mo S S Mo S O Ce O O Ce O O Ce O O Ce O O Ce O O Ce O O Ce O O Ce O O Ce O O Ce O O Ce O O Ce O O Ce O O Ce O O Ce O O Ce O O Ce O O Ce O", "substrate_atoms": 48, "positions_from_the_learned_potential_A": [[1.59, 0.93, 6.76], [1.59, 2.76, 8.31], [1.59, 0.93, 9.87], [-0.0, 0.0, 12.9], [-0.0, 1.83, 14.45], [0.0, 0.0, 16.01], [-0.0, 1.83, 19.1], [1.59, 0.92, 20.66], [0.0, 1.83, 22.21], [1.58, 0.93, 25.22], [1.57, 2.77, 26.77], [1.59, 0.93, 28.32], [-0.0, 3.68, 6.76], [3.18, 0.01, 8.31], [-0.0, 3.68, 9.87], [4.77, 2.75, 12.9], [-1.59, 4.59, 14.45], [-1.59, 2.75, 16.01], [-1.59, 4.59, 19.1], [-0.0, 3.67, 20.66], [-1.59, 4.59, 22.21], [-0.02, 3.68, 25.22], [3.17, 0.01, 26.78], [-0.02, 3.67, 28.32], [4.76, 0.93, 6.76], [-1.59, 2.76, 8.31], [4.76, 0.93, 9.87], [3.18, 0.0, 12.9], [3.18, 1.83, 14.45], [3.18, 0.0, 16.01], [3.18, 1.83, 19.1], [4.77, 0.92, 20.66], [3.18, 1.83, 22.21], [4.75, 0.94, 25.22], [4.75, 2.76, 26.77], [4.75, 0.94, 28.33], [3.18, 3.68, 6.76], [-0.0, 0.01, 8.31], [3.18, 3.68, 9.87], [1.59, 2.75, 12.9], [1.59, 4.59, 14.45], [1.59, 2.75, 16.01], [1.59, 4.59, 19.1], [3.18, 3.67, 20.66], [1.59, 4.59, 22.21], [3.16, 3.69, 25.22], [-0.01, 0.02, 26.77], [3.15, 3.7, 28.31], [2.43, 1.21, 49.24], [0.31, 1.21, 48.39], [-1.81, 4.88, 47.54], [0.31, 1.21, 45.94], [-1.81, 4.88, 45.09], [2.43, 1.21, 44.25], [-1.81, 4.88, 42.65], [2.43, 1.21, 41.8], [0.31, 1.21, 40.96], [2.43, 1.21, 39.34], [0.31, 1.21, 38.5], [-1.81, 4.88, 37.65], [0.31, 1.21, 36.05], [-1.81, 4.87, 35.21], [2.43, 1.2, 34.37], [-1.81, 4.87, 32.78], [2.43, 1.2, 31.93], [0.29, 1.2, 31.1], [-0.75, 3.04, 49.24], [3.49, 3.04, 48.39], [4.55, 1.21, 47.54], [3.49, 3.04, 45.94], [4.54, 1.21, 45.09], [-0.75, 3.04, 44.25], [4.55, 1.21, 42.65], [-0.75, 3.04, 41.8], [3.49, 3.04, 40.96], [-0.75, 3.04, 39.34], [3.49, 3.04, 38.5], [4.55, 1.21, 37.65], [3.49, 3.04, 36.05], [4.55, 1.2, 35.21], [-0.75, 3.04, 34.37], [4.56, 1.19, 32.79], [-0.74, 3.03, 31.93], [3.5, 3.0, 31.12], [2.43, 4.88, 49.24], [0.31, 4.88, 48.39], [1.37, 3.04, 47.54], [0.31, 4.87, 45.94], [1.37, 3.04, 45.09], [2.43, 4.87, 44.25], [1.37, 3.04, 42.65], [2.43, 4.88, 41.8], [0.31, 4.88, 40.96], [2.43, 4.88, 39.34], [0.31, 4.88, 38.5], [1.37, 3.04, 37.65], [0.31, 4.87, 36.05], [1.37, 3.04, 35.21], [2.43, 4.87, 34.37], [1.37, 3.04, 32.78], [2.43, 4.87, 31.92], [0.32, 4.89, 31.1]], "relaxed_positions_A": [[1.59, 0.93, 6.76], [1.59, 2.76, 8.31], [1.59, 0.93, 9.87], [0.0, 0.0, 12.9], [0.0, 1.83, 14.45], [0.0, 0.0, 16.01], [0.0, 1.83, 19.1], [1.59, 0.92, 20.66], [0.0, 1.83, 22.21], [1.59, 0.93, 25.24], [1.58, 2.77, 26.79], [1.6, 0.93, 28.34], [-0.0, 3.68, 6.76], [3.18, 0.01, 8.31], [-0.0, 3.68, 9.87], [4.77, 2.75, 12.9], [-1.59, 4.59, 14.45], [-1.59, 2.75, 16.01], [-1.59, 4.59, 19.1], [0.0, 3.67, 20.66], [-1.59, 4.59, 22.21], [-0.01, 3.68, 25.24], [3.17, 0.01, 26.79], [-0.02, 3.67, 28.34], [4.76, 0.93, 6.76], [-1.59, 2.76, 8.31], [4.76, 0.93, 9.87], [3.18, 0.0, 12.9], [3.18, 1.83, 14.45], [3.18, 0.0, 16.01], [3.18, 1.83, 19.1], [4.77, 0.92, 20.66], [3.18, 1.83, 22.21], [4.75, 0.93, 25.24], [4.75, 2.77, 26.79], [4.75, 0.93, 28.35], [3.18, 3.68, 6.76], [-0.0, 0.01, 8.31], [3.18, 3.68, 9.87], [1.59, 2.75, 12.9], [1.59, 4.59, 14.45], [1.59, 2.75, 16.01], [1.59, 4.59, 19.1], [3.18, 3.67, 20.66], [1.59, 4.59, 22.21], [3.16, 3.69, 25.23], [-0.01, 0.03, 26.79], [3.16, 3.7, 28.33], [2.43, 1.19, 49.36], [0.31, 1.19, 48.5], [-1.8, 4.86, 47.65], [0.31, 1.19, 46.05], [-1.81, 4.86, 45.2], [2.43, 1.19, 44.36], [-1.8, 4.86, 42.76], [2.43, 1.19, 41.92], [0.32, 1.19, 41.07], [2.43, 1.19, 39.45], [0.32, 1.19, 38.61], [-1.8, 4.86, 37.77], [0.32, 1.19, 36.15], [-1.8, 4.86, 35.31], [2.43, 1.19, 34.46], [-1.8, 4.86, 32.87], [2.44, 1.19, 32.03], [0.3, 1.19, 31.19], [-0.75, 3.03, 49.36], [3.49, 3.03, 48.5], [4.55, 1.19, 47.65], [3.49, 3.03, 46.05], [4.55, 1.19, 45.2], [-0.75, 3.03, 44.36], [4.55, 1.19, 42.76], [-0.74, 3.03, 41.92], [3.49, 3.03, 41.07], [-0.74, 3.03, 39.45], [3.49, 3.03, 38.61], [4.55, 1.19, 37.77], [3.49, 3.03, 36.15], [4.55, 1.19, 35.31], [-0.74, 3.03, 34.46], [4.56, 1.19, 32.89], [-0.74, 3.02, 32.03], [3.5, 3.01, 31.2], [2.43, 4.86, 49.36], [0.31, 4.86, 48.5], [1.37, 3.03, 47.65], [0.31, 4.86, 46.05], [1.37, 3.03, 45.2], [2.43, 4.86, 44.36], [1.37, 3.03, 42.76], [2.43, 4.86, 41.92], [0.32, 4.86, 41.07], [2.43, 4.86, 39.45], [0.32, 4.86, 38.61], [1.37, 3.03, 37.77], [0.32, 4.86, 36.15], [1.37, 3.03, 35.31], [2.44, 4.86, 34.46], [1.37, 3.03, 32.87], [2.43, 4.87, 32.04], [0.32, 4.88, 31.19]], "largest_force_eV_per_A": 0.048}, "notes_on_the_results": {"warnings": ["In the slab of CeO₂, the elements' potentials have shifted from the bulk's by amounts that differ by 0.26 eV, and their mean places its edges."]}, "run_times": ["structure search with the learned potential PET-MAD and D3 (102 atoms): 123 s on 16 vCPUs (AMD EPYC).", "r²SCAN+rVV10 potentials and edges of a bulk crystal in our DFT code (3 atoms): 9 s on 16 vCPUs (AMD EPYC).", "HSE06 band edges of a bulk crystal in our DFT code (3 atoms): 17 s on 16 vCPUs (AMD EPYC).", "r²SCAN+rVV10 potentials and edges of a bulk crystal in our DFT code (3 atoms): 14 s on 16 vCPUs (AMD EPYC).", "HSE06 band edges of a bulk crystal in our DFT code (3 atoms): 74 s on 16 vCPUs (AMD EPYC).", "r²SCAN+rVV10 relaxation of a slab in our DFT code, 2 runs (54 to 102 atoms): 391 to 2,952 s each on 16 vCPUs (AMD EPYC, Intel Xeon).", "r²SCAN+rVV10 single point of a slab in our DFT code, 2 runs (54 to 102 atoms): 144 to 542 s each on 16 vCPUs (AMD EPYC).", "r²SCAN+rVV10 relaxation of a slab in our DFT code (48 atoms): 41 s on 16 vCPUs (Intel Xeon).", "r²SCAN+rVV10 single point of a slab in our DFT code (48 atoms): 18 s on 16 vCPUs (AMD EPYC)."]}